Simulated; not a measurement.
{"series": "Selective deposition: each precursor on a layer of BuSH [butanethiol] on amorphous Ta₂O₅ with 4.7 OH per nm²", "what_changes": "the precursor", "about": "These values are gathered from the members' own records, and the series may have further members that aren't given here. A pair of members is compared in the methods that have both. The methods disagree on it if two put it in opposite orders, each by more than any stated margin, and it's otherwise too close to tell if one is within that margin. Signs are counted likewise. A percentage is null where the mean size is within the margin. Agreement between methods doesn't show that they're right.", "quantities": [{"quantity": "the whole precursor's adsorption energy on the full layer, in eV", "methods_and_checks": ["Plane-wave PAW DFT on slabs in the DFT code. Learned potentials proposed the structures, r²SCAN+rVV10 converged them, and any other method is a single point on those. Energies have no zero-point terms. Each member has the fastest of its searched reactions, by transition-state theory at 250 °C and 10 Pa, so the sort can change along the series. A product can fall back until its by-product leaves, or until a further step uses it up, which is assumed to take a second. An H atom that splits off an arriving molecule on a metal is assumed not to return. The layer is one packing in a small periodic cell, on an ideal slab, and a missing molecule repeats in every cell. A real layer has a range of gaps, and boundaries and dirt, and can spread aside to make room. A co-reactant can also change it, as by hydrolysing a silane's remaining ligands. So these numbers don't say whether a real film grows. No barrier in a layer has been checked against a measurement. Forty cases on layers were searched again, from another seed and with twice the effort. In r²SCAN+rVV10, 76 bound states moved by 0.06 eV on average (5% of the binding), and three were lower by 0.2 to 0.9 eV. 126 reactions' tops moved by 0.15 eV (13% of their mean distance from the gas's level): 12 were lower by 0.2 to 1.3 eV, and 14 higher by 0.2 to 1.0. So the fastest rate at 250 °C moved over a hundredfold on 17 of 75 faces. Both searches share their potentials and their rules for sites, and can miss the same path. These are calculated steps on ideal slabs, and no forecast of whether or where a film grows, even where the methods agree. A rule that we built on such steps called 22 of 50 published cases of selective deposition rightly (44%), where always saying “no selectivity” gets 25."], "members": [{"member": "Hf(NMe₂)₄ [tetrakis(dimethylamido)hafnium]", "r²SCAN+rVV10": -1.56, "rev-vdW-DF2": -1.19, "optB88-vdW": -1.68, "HSE06-D3(BJ)": -1.52, "ωB97M-V": -1.86}, {"member": "HfCl₄ [hafnium tetrachloride]", "r²SCAN+rVV10": -1.55, "rev-vdW-DF2": -1.17, "optB88-vdW": -1.43, "HSE06-D3(BJ)": -1.67, "ωB97M-V": -1.71}, {"member": "MoCl₅ [molybdenum pentachloride]", "r²SCAN+rVV10": -1.4, "rev-vdW-DF2": -1.25, "optB88-vdW": -1.5, "HSE06-D3(BJ)": -1.5}, {"member": "MoO₂Cl₂ [dichlorodioxomolybdenum]", "r²SCAN+rVV10": -0.99, "rev-vdW-DF2": -0.74, "optB88-vdW": -0.92, "HSE06-D3(BJ)": -1.14, "ωB97M-V": -1.01}, {"member": "Ru(tmm)(CO)₃ [tricarbonyl(trimethylenemethane)ruthenium]", "r²SCAN+rVV10": -0.69, "rev-vdW-DF2": -0.55, "optB88-vdW": -0.85, "HSE06-D3(BJ)": -0.68}]}, {"quantity": "the energy of the fastest reaction's top on the full layer, from the reactants, in eV", "methods_and_checks": ["Plane-wave PAW DFT on slabs in the DFT code. Learned potentials proposed the structures, r²SCAN+rVV10 converged them, and any other method is a single point on those. Energies have no zero-point terms. Each member has the fastest of its searched reactions, by transition-state theory at 250 °C and 10 Pa, so the sort can change along the series. A product can fall back until its by-product leaves, or until a further step uses it up, which is assumed to take a second. An H atom that splits off an arriving molecule on a metal is assumed not to return. The layer is one packing in a small periodic cell, on an ideal slab, and a missing molecule repeats in every cell. A real layer has a range of gaps, and boundaries and dirt, and can spread aside to make room. A co-reactant can also change it, as by hydrolysing a silane's remaining ligands. So these numbers don't say whether a real film grows. No barrier in a layer has been checked against a measurement. Forty cases on layers were searched again, from another seed and with twice the effort. In r²SCAN+rVV10, 76 bound states moved by 0.06 eV on average (5% of the binding), and three were lower by 0.2 to 0.9 eV. 126 reactions' tops moved by 0.15 eV (13% of their mean distance from the gas's level): 12 were lower by 0.2 to 1.3 eV, and 14 higher by 0.2 to 1.0. So the fastest rate at 250 °C moved over a hundredfold on 17 of 75 faces. Both searches share their potentials and their rules for sites, and can miss the same path. These are calculated steps on ideal slabs, and no forecast of whether or where a film grows, even where the methods agree. A rule that we built on such steps called 22 of 50 published cases of selective deposition rightly (44%), where always saying “no selectivity” gets 25."], "members": [{"member": "Hf(NMe₂)₄ [tetrakis(dimethylamido)hafnium]", "note": "[C₄H₉S]* + Hf(NMe₂)₄ → NMe₂* + [C₄H₉S]Hf(NMe₂)₃, where the inhibitor's group is in square brackets. It rises to its products."}, {"member": "HfCl₄ [hafnium tetrachloride]", "note": "O–H* + HfCl₄ → O–HfCl₃* + HCl.", "r²SCAN+rVV10": -0.68, "rev-vdW-DF2": -0.45, "optB88-vdW": -0.68, "HSE06-D3(BJ)": -0.75, "ωB97M-V": -0.7}, {"member": "MoCl₅ [molybdenum pentachloride]", "note": "[C₄H₉S]* + MoCl₅ → Cl* + [C₄H₉S]MoCl₄, where the inhibitor's group is in square brackets. Its top is a constrained structure, and no saddle. Its products apart lie higher still.", "r²SCAN+rVV10": -1.2, "rev-vdW-DF2": -1.06, "optB88-vdW": -1.32, "HSE06-D3(BJ)": -1.28}, {"member": "MoO₂Cl₂ [dichlorodioxomolybdenum]", "note": "[C₄H₉S]* + MoO₂Cl₂ → Cl* + [C₄H₉S]MoO₂Cl, where the inhibitor's group is in square brackets. Somewhere on its path other bonds changed too, or an inhibitor was pushed up.", "r²SCAN+rVV10": -0.49, "rev-vdW-DF2": -0.3, "optB88-vdW": -0.5, "HSE06-D3(BJ)": -0.64, "ωB97M-V": -0.44}, {"member": "Ru(tmm)(CO)₃ [tricarbonyl(trimethylenemethane)ruthenium]", "note": "O–H* + Ru(tmm)(CO)₃ → O–Ru(CO)₃(tmm·H)*. Somewhere on its path other bonds changed too, or an inhibitor was pushed up.", "r²SCAN+rVV10": 0.95, "rev-vdW-DF2": 1.08, "optB88-vdW": 0.78, "HSE06-D3(BJ)": 0.99}]}, {"quantity": "the whole precursor's adsorption energy on the layer with one molecule missing, in eV", "methods_and_checks": ["Plane-wave PAW DFT on slabs in the DFT code. Learned potentials proposed the structures, r²SCAN+rVV10 converged them, and any other method is a single point on those. Energies have no zero-point terms. Each member has the fastest of its searched reactions, by transition-state theory at 250 °C and 10 Pa, so the sort can change along the series. A product can fall back until its by-product leaves, or until a further step uses it up, which is assumed to take a second. An H atom that splits off an arriving molecule on a metal is assumed not to return. The layer is one packing in a small periodic cell, on an ideal slab, and a missing molecule repeats in every cell. A real layer has a range of gaps, and boundaries and dirt, and can spread aside to make room. A co-reactant can also change it, as by hydrolysing a silane's remaining ligands. So these numbers don't say whether a real film grows. No barrier in a layer has been checked against a measurement. Forty cases on layers were searched again, from another seed and with twice the effort. In r²SCAN+rVV10, 76 bound states moved by 0.06 eV on average (5% of the binding), and three were lower by 0.2 to 0.9 eV. 126 reactions' tops moved by 0.15 eV (13% of their mean distance from the gas's level): 12 were lower by 0.2 to 1.3 eV, and 14 higher by 0.2 to 1.0. So the fastest rate at 250 °C moved over a hundredfold on 17 of 75 faces. Both searches share their potentials and their rules for sites, and can miss the same path. These are calculated steps on ideal slabs, and no forecast of whether or where a film grows, even where the methods agree. A rule that we built on such steps called 22 of 50 published cases of selective deposition rightly (44%), where always saying “no selectivity” gets 25."], "members": [{"member": "Hf(NMe₂)₄ [tetrakis(dimethylamido)hafnium]", "r²SCAN+rVV10": -1.63, "rev-vdW-DF2": -1.31, "optB88-vdW": -1.79, "HSE06-D3(BJ)": -1.65, "ωB97M-V": -1.9}, {"member": "HfCl₄ [hafnium tetrachloride]", "r²SCAN+rVV10": -1.81, "rev-vdW-DF2": -1.57, "optB88-vdW": -1.83, "HSE06-D3(BJ)": -2.05, "ωB97M-V": -1.93}, {"member": "MoCl₅ [molybdenum pentachloride]", "r²SCAN+rVV10": -1.5, "rev-vdW-DF2": -1.38, "optB88-vdW": -1.61, "HSE06-D3(BJ)": -1.61}, {"member": "MoO₂Cl₂ [dichlorodioxomolybdenum]", "r²SCAN+rVV10": -0.98, "rev-vdW-DF2": -0.72, "optB88-vdW": -0.99, "HSE06-D3(BJ)": -1.12}, {"member": "Ru(tmm)(CO)₃ [tricarbonyl(trimethylenemethane)ruthenium]", "r²SCAN+rVV10": -0.98, "rev-vdW-DF2": -0.9, "optB88-vdW": -1.25, "HSE06-D3(BJ)": -1.09, "ωB97M-V": -1.05}]}, {"quantity": "the energy of the fastest reaction's top on the layer with one molecule missing, from the reactants, in eV", "methods_and_checks": ["Plane-wave PAW DFT on slabs in the DFT code. Learned potentials proposed the structures, r²SCAN+rVV10 converged them, and any other method is a single point on those. Energies have no zero-point terms. Each member has the fastest of its searched reactions, by transition-state theory at 250 °C and 10 Pa, so the sort can change along the series. A product can fall back until its by-product leaves, or until a further step uses it up, which is assumed to take a second. An H atom that splits off an arriving molecule on a metal is assumed not to return. The layer is one packing in a small periodic cell, on an ideal slab, and a missing molecule repeats in every cell. A real layer has a range of gaps, and boundaries and dirt, and can spread aside to make room. A co-reactant can also change it, as by hydrolysing a silane's remaining ligands. So these numbers don't say whether a real film grows. No barrier in a layer has been checked against a measurement. Forty cases on layers were searched again, from another seed and with twice the effort. In r²SCAN+rVV10, 76 bound states moved by 0.06 eV on average (5% of the binding), and three were lower by 0.2 to 0.9 eV. 126 reactions' tops moved by 0.15 eV (13% of their mean distance from the gas's level): 12 were lower by 0.2 to 1.3 eV, and 14 higher by 0.2 to 1.0. So the fastest rate at 250 °C moved over a hundredfold on 17 of 75 faces. Both searches share their potentials and their rules for sites, and can miss the same path. These are calculated steps on ideal slabs, and no forecast of whether or where a film grows, even where the methods agree. A rule that we built on such steps called 22 of 50 published cases of selective deposition rightly (44%), where always saying “no selectivity” gets 25."], "members": [{"member": "Hf(NMe₂)₄ [tetrakis(dimethylamido)hafnium]", "note": "O–H* + Hf(NMe₂)₄ → O–Hf(NMe₂)₃* + HNMe₂, where the product has changes beyond this equation (with all the products on the surface, 1 more N–H bond formed with the surface's H). It's taken to have no barrier, which DFT didn't test. Somewhere on its path other bonds changed too, or an inhibitor was pushed up."}, {"member": "HfCl₄ [hafnium tetrachloride]", "note": "O–H* + HfCl₄ → O–HfCl₃* + HCl.", "r²SCAN+rVV10": -1.03, "rev-vdW-DF2": -0.85, "optB88-vdW": -1.1, "HSE06-D3(BJ)": -1.18, "ωB97M-V": -1.06}, {"member": "MoCl₅ [molybdenum pentachloride]", "note": "[C₄H₉S]* + MoCl₅ → Cl* + [C₄H₉S]MoCl₄, where the inhibitor's group is in square brackets.", "r²SCAN+rVV10": -1.43, "rev-vdW-DF2": -1.26, "optB88-vdW": -1.6, "HSE06-D3(BJ)": -1.61}, {"member": "MoO₂Cl₂ [dichlorodioxomolybdenum]", "note": "[C₄H₉S]* + MoO₂Cl₂ → Cl* + [C₄H₉S]MoO₂Cl, where the inhibitor's group is in square brackets. ", "r²SCAN+rVV10": -0.58, "rev-vdW-DF2": -0.48, "optB88-vdW": -0.71, "HSE06-D3(BJ)": -0.78}, {"member": "Ru(tmm)(CO)₃ [tricarbonyl(trimethylenemethane)ruthenium]", "note": "O–H* + Ru(tmm)(CO)₃ → O–Ru(CO)₃(tmm·H)*.", "r²SCAN+rVV10": -0.01, "rev-vdW-DF2": 0.1, "optB88-vdW": -0.26, "HSE06-D3(BJ)": -0.12, "ωB97M-V": -0.09}]}]}